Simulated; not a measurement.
{"reaction": "NiCp2 + AlCl3 → NiCpCl + AlCpCl2", "what": "Exchange of ligands in the gas: Cp on Ni changes places with Cl on the Al of AlCl3.", "abbreviations": {"Cp": "cyclopentadienyl, C5H5"}, "about": "One reaction of two uncharged molecules in the gas. The first is a precursor for atomic layer or chemical vapour deposition, a fragment of one or the product of its earlier exchanges, and the other a co-reactant, etchant, by-product or radical that it may meet. Such reactions run where doses overlap, and are only analogues of those on a surface. The reaction was listed by rule, so the same pair may react faster in another way, and its molecules may never have been made. Each is taken as a monomer, though some, such as BH3 and many of Al's, dimerise. Formulas show which atoms are joined, and no multiple bonds.", "method": {"program": "PySCF 2.15.1, in Gaussian basis sets with density fitting. Elements beyond Kr have scalar-relativistic core potentials, and lighter ones no relativity.", "search": "The learned potential OrbMol-v2 searched each molecule's shapes, conformers and spins. It sought the path from random guesses with the bonds half made, and by drawing the free molecules together, and followed each saddle down on both sides. Isomers of one complex are taken to interconvert freely.", "structures": "The lowest few forms of each molecule and the lowest path's saddles were relaxed in ωB97X-D3(BJ), in def2-TZVP with def2-SVP on C and H. So were that path's intermediates, and the reactants' complex and the deepest one where the potential binds them by over 34 kJ/mol, in one whole spin. That functional also gave the harmonic vibrations (by finite differences), the dipoles, the Mayer bond orders and the Hirshfeld charges, whose free atoms are spherical, spin-restricted Hartree–Fock ones.", "energies": "Single points on those structures in def2-TZVPD, with no counterpoise correction. ωB97M-V is the main method, and each molecule has the spin that is lowest in it. Open shells are unrestricted, and so is a singlet saddle, pair's complex or molecule with a partly filled d shell, where ωB97X-D3(BJ) finds that lower. Those states were tested for stability only in that functional, from which the others start. The d⁰ molecules of Cr, Ru and Os were tested too, unless a doubt says otherwise, but are taken as open shells only where all four functionals prefer that by 8 kJ/mol or more, since exact exchange favours it. Other singlet molecules are restricted and untested. r²SCAN has no exact exchange, and usually puts barriers too low. Spin–orbit coupling is left out, but for the levels of free O, OH and halogen atoms, which are from separate first-order PBE0 runs in our DFT code.", "thermal_terms": "Ideal gases at 1 bar, of rigid rotors with unscaled harmonic vibrations, each in one conformer. The entropy of modes under about 100 cm⁻¹ is damped by Grimme's formula. All the methods share these terms.", "rates": "Transition-state theory from the free reactants over each saddle, with Eckart's tunnelling. That is in series with their meeting, as hard spheres 5 Å across, and with the products' parting, by detailed balance with such a meeting (or for a single product, with its falling apart at kT/h). They're forward rates, in the limit of high pressure, with any complex in a steady state. An error of 10 kJ/mol changes one eightfold at 300 °C. The shared entropies' error can be tenfold too, and isn't in the spread."}, "known_errors": ["Against measurements on small molecules, ωB97M-V missed three of our five marks. Its reaction enthalpies are off by 7 kJ/mol on average (8%) in 27 cases with no transition metal, which passed, and by 20 (24%) in 14 with one, which missed. Its 16 rates of abstraction are off threefold on average, which passed. Its 12 other rates are off twentyfold, and their changes between like cases by 106%, which missed. The worst are its only two of transition metals: Ti(NMe2)4 with NH3 is ten million times too slow, for no known reason, and Fe(CO)4 with H2, which changes spin, 20,000 times too fast. Its 20 activation energies are off by 7 kJ/mol (42%), which missed. In that order CCSD(T), which lacks that Ti case, is off by 6%, 16%, elevenfold, eightfold and 21%. Four more cases have no calculated rate. Nearly all the rates are of silanes and germanes, and none is of Mo, W, Ru, Rh or Ir, nor of an exchange between centres, a silylation, an addition to an oxo or a transfer of O.", "In 47 random cases with a rate, most of them small, a separate search from other random starts gave one over ten times higher in 1 (2%), by 300,000 times, and over ten times lower in 2.", "DFT refines only the potential's lowest saddle for a stage, unless that fails. "], "molecules": {"NiCp2": {"spin": "triplet", "other_spins_over_it_kJ_mol": {"singlet, as one determinant that mixes spins (⟨S²⟩ is 1.01 in ωB97M-V), so the pure spin's gap can be twice this": {"ωB97M-V": 43.0, "PW6B95-D3(BJ)": 38.5, "PBE0-D3(BJ)": 39.2, "r²SCAN-D4": 33.5}}, "reacting_bonds": ["Ni–C 2.19 Å, order 0.37; summed over that group's 5 donor atoms, 1.87"], "charges_e": ["Ni +0.23"], "dipole_D": 0.0, "symmetry_number": 10}, "AlCl3": {"spin": "singlet", "reacting_bonds": ["Al–Cl 2.07 Å, order 1.27"], "charges_e": ["Al +0.54"], "dipole_D": 0.0, "symmetry_number": 6}, "NiCpCl": {"spin": "triplet", "reacting_bonds": ["Ni–Cl 2.10 Å, order 1.02"], "charges_e": ["Ni +0.26"], "dipole_D": 4.03, "symmetry_number": 5}, "AlCpCl2": {"spin": "singlet", "reacting_bonds": ["Al–C 2.19 Å, order 0.47; summed over that group's 5 donor atoms, 2.18"], "charges_e": ["Al +0.46"], "dipole_D": 4.17, "symmetry_number": 1}}, "reaction_enthalpy_at_298_K_kJ_mol": {"ωB97M-V": 59.1, "PW6B95-D3(BJ)": 52.6, "PBE0-D3(BJ)": 50.7, "r²SCAN-D4": 66.0, "range": "15.3 kJ/mol, 27% of their mean size", "signs": "agree"}, "of_which_zero_point_kJ_mol": 2.0, "ωB97M-V_reaction_free_energy_at_1_bar_kJ_mol": {"100 °C": 48.3, "200 °C": 45.9, "300 °C": 43.6, "400 °C": 41.4}, "paths": [{"whole_spin": "triplet", "tries": 192, "path": "The lowest found. A lower one may exist.", "stages": [{"saddle_between": "the reactants' complex and an intermediate with both the old and the new bonds, by descents on the potential, whose saddle is like this one", "imaginary_mode_cm-1": "78i", "enthalpy_over_the_free_reactants_at_298_K_kJ_mol": {"ωB97M-V": -27.7, "PW6B95-D3(BJ)": -31.5, "PBE0-D3(BJ)": -34.3, "r²SCAN-D4": -30.9, "range": "6.6 kJ/mol, 21% of their mean size", "signs": "agree"}, "of_which_zero_point_kJ_mol": 2.5, "entropy_at_298_K_J_mol_K": -165.1, "parting": ["Ni–C 2.12 Å, order 0.42; summed over that group's 5 donor atoms, 1.22", "Al–Cl 2.13 Å, order 1.05"], "forming": ["Ni–Cl 3.14 Å, order 0.10", "Al–C 2.12 Å, order 0.57; summed over that group's 5 donor atoms, 0.68"], "charge_on_the_first_reactants_atoms_e": 0.34, "spin_on_them": 1.97, "structure_Å": "Ni 0.00 0.00 0.00; C -1.76 -1.17 -0.21; H -2.40 -0.71 -0.97; C -0.79 -2.22 -0.43; H -0.53 -2.65 -1.39; C -0.28 -2.61 0.81; H 0.45 -3.39 0.98; C -0.84 -1.76 1.84; H -1.12 -2.17 2.82; C -1.77 -0.86 1.16; H -2.42 -0.14 1.66; C 1.65 0.96 -0.99; H 2.61 0.46 -1.14; C 0.55 0.94 -1.89; H 0.51 0.42 -2.85; C -0.51 1.69 -1.31; H -1.50 1.84 -1.74; C -0.07 2.17 -0.05; H -0.65 2.76 0.67; C 1.27 1.73 0.15; H 1.88 1.91 1.03; Al 0.77 -0.93 2.93; Cl 1.01 -2.27 4.56; Cl 0.15 1.02 3.48; Cl 2.49 -0.96 1.66"}, {"no_barrier": "On the potential the free products can fall together into an intermediate with both the old and the new bonds with no barrier. ωB97X-D3(BJ) single points at 22 places on that approach, from -37 to -139 kJ/mol over those molecules in their lowest spins, show none over 4 kJ/mol, though one between two of them wouldn't show, and that functional and basis tend to bind more than ωB97M-V does."}], "lowest_complexes_found": [{"what": "the products' complex", "enthalpy_over_the_free_reactants_at_298_K_kJ_mol": {"ωB97M-V": -64.9, "PW6B95-D3(BJ)": -74.6, "PBE0-D3(BJ)": -68.5, "r²SCAN-D4": -52.7, "range": "21.9 kJ/mol, 34% of their mean size", "signs": "agree"}, "entropy_at_298_K_J_mol_K": -150.9, "parting": ["Ni–C 4.85 Å, order 0.00", "Al–Cl 2.24 Å, order 0.78"], "forming": ["Ni–Cl 2.44 Å, order 0.40", "Al–C 2.22 Å, order 0.46; summed over that group's 5 donor atoms, 2.22"], "other_bonds_between_the_two": ["Ni–Cl 2.44 Å, order 0.40", "Ni–Cl 2.44 Å, order 0.39"], "charge_on_the_first_reactants_atoms_e": 0.16, "spin_on_them": 1.85}, {"what": "an intermediate with both the old and the new bonds", "enthalpy_over_the_free_reactants_at_298_K_kJ_mol": {"ωB97M-V": -60.9, "PW6B95-D3(BJ)": -59.2, "PBE0-D3(BJ)": -68.6, "r²SCAN-D4": -60.0, "range": "9.4 kJ/mol, 15% of their mean size", "signs": "agree"}, "entropy_at_298_K_J_mol_K": -153.6, "parting": ["Ni–C 2.34 Å, order 0.32; summed over that group's 5 donor atoms, 0.69", "Al–Cl 2.20 Å, order 0.78"], "forming": ["Ni–Cl 2.34 Å, order 0.52", "Al–C 2.04 Å, order 0.69; summed over that group's 5 donor atoms, 0.91"], "charge_on_the_first_reactants_atoms_e": 0.24, "spin_on_them": 1.94}]}], "rates": {"°C": [100, 200, 300, 400], "log10_rate_constant_cm3_per_molecule_and_s": {"ωB97M-V": [-16.4, -14.6, -13.5, -13.0], "PW6B95-D3(BJ)": [-15.5, -13.9, -13.0, -12.7], "PBE0-D3(BJ)": [-15.2, -13.7, -12.8, -12.5], "r²SCAN-D4": [-17.3, -15.4, -14.1, -13.3], "range": [2.1, 1.7, 1.3, 0.8]}, "ωB97M-V_log10_chance_per_collision": [-6.8, -5.1, -4.0, -3.6], "ωB97M-V_limited_at_300_°C_by": "the products' parting, so this is only a ceiling, and the need to line up can make the real rate far lower", "ωB97M-V_tunnelling_factor_at_the_highest_saddle": [1.0, 1.0, 1.0, 1.0]}, "doubts": ["Some of these results are doubtful; see the notes after them."], "notes_on_the_results": {"doubts": ["Its highest saddle lies below the free reactants in electronic energy, where transition-state theory overstates the rate. No barrier was sought on the way into the complex before it."]}, "run_times": ["search over shapes, conformers and spins, with the learned potential OrbMol-v2, 4 runs (4 to 21 atoms): 13 to 137 s each on 4 vCPUs (AMD EPYC).", "ωB97X-D3(BJ) relaxations and vibrations, and single points in four functionals, in PySCF, 3 runs (12 to 21 atoms): 547 to 5,911 s each on 8 vCPUs (AMD EPYC, Intel Xeon).", "ωB97X-D3(BJ) relaxations and vibrations, and single points in four functionals, in PySCF (4 atoms): 68 s on 4 vCPUs (AMD EPYC).", "search for a reaction's path, with the learned potential OrbMol-v2, 2 runs (25 atoms): 571 to 1,557 s each on 16 vCPUs (AMD EPYC, Intel Xeon).", "ωB97X-D3(BJ) saddle search and vibrations, and single points in four functionals, in PySCF (25 atoms): 6,665 s on 16 vCPUs (AMD EPYC).", "ωB97X-D3(BJ) single points along a path, in PySCF (25 atoms): 6,089 s on 16 vCPUs (Intel Xeon).", "ωB97X-D3(BJ) relaxation of a complex, its vibrations, and single points in four functionals, in PySCF, 3 runs (25 atoms): 6,906 to 10,935 s each on 16 vCPUs (AMD EPYC)."]}